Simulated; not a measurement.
{"material": "Pnma CaTiO₃(010) on P6₃mc ZnO(11-20)", "family": "junctions of semiconductors and insulators", "design": {"substrate": "ZnO", "film": "CaTiO3", "fit": 1}, "method": "One abrupt interface between two stoichiometric slabs in vacuum, at 0 K, with the film strained to the substrate. Indices are on the axes of each space group's standard setting. Each crystal was relaxed beforehand in r²SCAN+rVV10 in VASP. The learned potential PET-MAD ranked its faces and endings, and with D3 chose the arrangement, and but for magnetic metals and some other magnets set the film's thinning and inner displacements and each slab's far face, which DFT holds as they are. r²SCAN+rVV10 in our DFT code (PAW, 480 eV, dipole correction) relaxed up to 6 Å on each side of the interface, and the same atoms of each slab alone, for up to three pairs of endings. The values are those of the pair with the highest work of separation less the cost of its two cuts, which is the potential's less what the bare slabs gain in DFT. Band edges are those of the unstrained bulk crystals in HSE06, plus any spin–orbit shift from r²SCAN in VASP, lined up by the atoms' potentials in each slab's middle, and followed to the interface along any field there.", "check_against_measurements": {"summary": "The valence offsets were compared with published measurements on 103 pairs, whatever face was measured, and the conduction offsets on 40, many of them derived from measured gaps. They were 0.91 and 0.93 eV off (root mean square). Half of the valence offsets were within 0.38 eV, but 19 missed by over 1 eV, and the worst by 3.9 eV. Sorted afterwards, those with a face that is said to be made neutral by a partly filled plane, or with a warning of a field, did no better than predicting no change, and those with a gap of over 6 eV were about 1.2 eV off. The work and the dipole are unchecked. About a fifth of the library was added after this comparison: most of its magnets, ordered alloys and semimetals, every crystal of over 24 atoms, and those with Pr, Nd or a noble gas.", "properties": {"valence offset": {"bar": "missed, with a mean error in a change of 0.92 eV, against a bar of 0.35 and 1.76 for predicting no change", "least_change_taken_as_resolved": "0.95 eV"}, "conduction offset": {"bar": "missed, with a mean error in a change of 0.70 eV, against a bar of 0.35 and 1.42 for predicting no change", "least_change_taken_as_resolved": "0.95 eV"}}}, "warnings": ["Nothing tests how far the two crystals would react in time, or whether this interface could be grown. Other faces, endings or oxygen contents can give very different values."], "substrate": {"formula": "ZnO", "space_group": "P6_3mc", "lattice_lengths_A": [3.232, 3.232, 5.202], "face": "(11-20)", "cells_in_the_ending": 1, "outer_planes_before_relaxing": "Zn₂O₂, Zn₂O₂ at 1.6 Å", "on_the_relaxed_bare_face": "each element's outermost atom lies at a depth of 0.0 Å for O and 0.2 Å for Zn", "hse06_gap_eV": 2.52, "r2scan_rvv10_gap_without_spin_orbit_coupling_eV": 1.19, "spin_orbit_coupling_included": true, "bare_ionisation_energy_eV": 7.19, "bare_electron_affinity_eV": 4.67}, "film": {"formula": "CaTiO3", "space_group": "Pnma", "lattice_lengths_A": [5.444, 7.62, 5.363], "face": "(010)", "cells_in_the_ending": 1, "outer_planes_before_relaxing": "O₂, Ti₂ at 0.3 Å, O₂ at 0.6 Å, Ca₂O₂ at 2.2 Å", "on_the_relaxed_bare_face": "each element's outermost atom lies at a depth of 0.0 Å for O, 0.4 Å for Ti and 2.1 Å for Ca", "note": "The lattice lengths are the unstrained crystal's, and the bare levels the strained film's.", "hse06_gap_eV": 3.93, "r2scan_rvv10_gap_without_spin_orbit_coupling_eV": 2.82, "spin_orbit_coupling_included": false, "bare_ionisation_energy_eV": 7.66, "bare_electron_affinity_eV": 3.73}, "fit": "1 cell of CaTiO₃(010) on 1 of ZnO(11-20), with [001] along [0001], in 29.1 Å² and 106 atoms; the film is strained by +2.8% and −3.0% in the plane and +0.3% along its normal", "values": {"valence_offset_eV": -0.39, "conduction_offset_eV": 1.02, "work_of_separation_J_per_m2": 2.29, "shortest_distance_across_A": 1.94, "interface_dipole_eV": 0.09, "alignment": "straddling (type I), with the lower conduction edge in ZnO and the higher valence edge in ZnO"}, "standard_errors": {}, "definitions": {"valence_offset_eV": "The film's valence edge less the substrate's.", "conduction_offset_eV": "The film's conduction edge less the substrate's.", "work_of_separation_J_per_m2": "The energy to part the interface into two relaxed slabs, with the film still strained.", "shortest_distance_across_A": "The shortest distance between an atom of the substrate and one of the film.", "interface_dipole_eV": "How far joining raises the film's levels against the substrate's, from where a common vacuum level puts them."}, "search": ["the learned potential PET-MAD, with D3's dispersion, relaxed 32 placings of 2 pairs of endings, and has a work of separation of 2.37 J/m² for this one", "ZnO ends, before relaxing and in one cell of its face, in Zn₂O₂, Zn₂O₂ at 1.6 Å", "CaTiO₃ ends, before relaxing and in one cell of its face, in O₂, Ti₂ at 0.3 Å, O₂ at 0.6 Å, Ca₂O₂ at 2.2 Å"], "other_endings": ["in the same DFT with CaTiO₃ ending in Ca₂O₂, O₂ at 1.6 Å, Ti₂ at 1.9 Å, O₂ at 2.2 Å, which ranks 0.11 J/m² behind: valence offset −0.85 eV, conduction offset +0.55 eV, dipole −2.89 eV and work of separation 2.18 J/m², with a bare ionisation energy of 5.15 eV for CaTiO₃ and O–Zn nearest across (its joined cell's furthest atom, of Ca, moved 0.47 Å)"], "bonding": "shortest distance across 1.94 Å (O–Zn, the film's atom first); contacts within 1.17 times their covalent radii and 0.7 Å of both atoms' shortest: O–Zn 6.9 per nm² at 1.94–2.05 Å, Ti–O 6.9 per nm² at 1.98 Å", "structure": {"cell_A": [[5.202, 0.0, 0.0], [0.0, 5.598, 0.0], [0.0, 0.0, 53.76]], "symbols": "Zn Zn O O Zn Zn O O Zn Zn O O Zn Zn O O Zn Zn O O Zn Zn O O Zn Zn O O Zn Zn O O Zn Zn O O Zn Zn O O Zn Zn O O Zn Zn O O Zn Zn O O Zn Zn O O Ca Ca O O O O Ti Ti O O Ca Ca O O O O Ti Ti O O Ca Ca O O O O Ti Ti O O Ca Ca O O O O Ti Ti O O Ca Ca O O O O Ti Ti O O", "substrate_atoms": 56, "positions_from_the_learned_potential_A": [[5.06, 0.71, 7.15], [2.47, 4.9, 7.16], [3.24, 0.98, 6.91], [0.64, 4.63, 6.91], [5.2, 3.69, 8.48], [2.6, 1.91, 8.48], [3.23, 3.76, 8.53], [0.63, 1.84, 8.53], [5.19, 0.92, 10.16], [2.59, 4.68, 10.16], [3.22, 0.95, 10.13], [0.62, 4.65, 10.13], [0.0, 3.73, 11.75], [2.6, 1.87, 11.75], [3.23, 3.73, 11.75], [0.63, 1.87, 11.75], [0.0, 0.93, 13.36], [2.6, 4.66, 13.36], [3.23, 0.93, 13.36], [0.63, 4.66, 13.36], [0.0, 3.73, 14.98], [2.6, 1.87, 14.98], [3.23, 3.73, 14.98], [0.63, 1.87, 14.98], [0.0, 0.93, 16.6], [2.6, 4.66, 16.6], [3.23, 0.93, 16.6], [0.63, 4.66, 16.6], [0.0, 3.73, 18.21], [2.6, 1.87, 18.21], [3.23, 3.73, 18.21], [0.63, 1.87, 18.21], [0.0, 0.93, 19.83], [2.6, 4.66, 19.83], [3.23, 0.93, 19.83], [0.63, 4.66, 19.83], [0.0, 3.73, 21.44], [2.6, 1.87, 21.44], [3.23, 3.73, 21.44], [0.63, 1.87, 21.44], [5.2, 0.93, 23.05], [2.6, 4.67, 23.04], [3.23, 0.94, 23.06], [0.62, 4.67, 23.06], [5.19, 3.7, 24.64], [2.61, 1.87, 24.68], [3.22, 3.73, 24.65], [0.63, 1.85, 24.67], [0.02, 0.9, 26.27], [2.58, 4.68, 26.23], [3.26, 0.92, 26.28], [0.6, 4.62, 26.29], [0.0, 3.67, 27.81], [2.77, 1.72, 28.02], [3.1, 3.71, 27.8], [0.78, 1.78, 27.84], [3.06, 1.17, 46.66], [0.38, 3.96, 46.66], [3.35, 4.46, 46.85], [0.08, 1.66, 46.85], [1.45, 5.46, 45.25], [1.98, 2.66, 45.25], [0.42, 1.44, 45.0], [3.02, 4.24, 45.0], [4.58, 3.2, 44.68], [4.05, 0.41, 44.68], [3.08, 1.81, 43.02], [0.36, 4.61, 43.01], [2.63, 4.2, 43.04], [0.8, 1.4, 43.04], [4.09, 0.35, 41.46], [4.55, 3.15, 41.46], [3.01, 4.32, 41.15], [0.41, 1.52, 41.15], [1.95, 2.69, 40.84], [1.48, 5.49, 40.84], [2.94, 1.23, 39.24], [0.49, 4.03, 39.24], [3.41, 4.44, 39.24], [0.02, 1.64, 39.24], [1.48, 5.48, 37.64], [1.95, 2.69, 37.64], [0.42, 1.52, 37.33], [3.02, 4.32, 37.33], [4.55, 3.15, 37.02], [4.08, 0.35, 37.02], [3.09, 1.8, 35.42], [0.34, 4.6, 35.42], [2.62, 4.19, 35.42], [0.81, 1.39, 35.42], [4.08, 0.36, 33.84], [4.56, 3.16, 33.81], [3.02, 4.27, 33.51], [0.4, 1.46, 33.51], [1.96, 2.69, 33.2], [1.47, 5.48, 33.23], [2.92, 1.19, 31.62], [0.49, 3.98, 31.63], [3.41, 4.51, 31.62], [0.02, 1.57, 31.61], [1.45, 5.49, 29.93], [2.01, 2.71, 30.1], [0.32, 1.35, 29.7], [3.03, 4.18, 29.72], [4.72, 3.32, 29.66], [3.91, 0.57, 29.29]], "relaxed_positions_A": [[5.06, 0.71, 7.15], [2.47, 4.9, 7.16], [3.24, 0.98, 6.91], [0.64, 4.63, 6.91], [5.2, 3.69, 8.48], [2.6, 1.91, 8.48], [3.23, 3.76, 8.53], [0.63, 1.84, 8.53], [5.19, 0.92, 10.16], [2.59, 4.68, 10.16], [3.22, 0.95, 10.13], [0.62, 4.65, 10.13], [0.0, 3.73, 11.75], [2.6, 1.87, 11.75], [3.23, 3.73, 11.75], [0.63, 1.87, 11.75], [0.0, 0.93, 13.36], [2.6, 4.66, 13.36], [3.23, 0.93, 13.36], [0.63, 4.66, 13.36], [0.0, 3.73, 14.98], [2.6, 1.87, 14.98], [3.23, 3.73, 14.98], [0.63, 1.87, 14.98], [0.0, 0.93, 16.6], [2.6, 4.66, 16.6], [3.23, 0.93, 16.6], [0.63, 4.66, 16.6], [0.0, 3.73, 18.21], [2.6, 1.87, 18.21], [3.23, 3.73, 18.21], [0.63, 1.87, 18.21], [0.0, 0.93, 19.83], [2.6, 4.66, 19.83], [3.23, 0.93, 19.83], [0.63, 4.66, 19.83], [0.0, 3.73, 21.44], [2.6, 1.87, 21.44], [3.23, 3.73, 21.44], [0.63, 1.87, 21.44], [5.2, 0.93, 23.05], [2.6, 4.68, 23.04], [3.22, 0.94, 23.06], [0.62, 4.66, 23.06], [5.19, 3.7, 24.65], [2.6, 1.87, 24.69], [3.22, 3.73, 24.64], [0.63, 1.85, 24.67], [0.02, 0.9, 26.28], [2.58, 4.68, 26.24], [3.26, 0.92, 26.27], [0.6, 4.62, 26.29], [0.03, 3.68, 27.84], [2.78, 1.72, 28.03], [3.12, 3.71, 27.8], [0.79, 1.79, 27.83], [3.06, 1.17, 46.66], [0.39, 3.97, 46.66], [3.36, 4.47, 46.86], [0.09, 1.67, 46.85], [1.46, 5.47, 45.25], [1.99, 2.67, 45.25], [0.42, 1.45, 45.0], [3.03, 4.25, 45.0], [4.59, 3.21, 44.68], [4.05, 0.41, 44.68], [3.08, 1.82, 43.02], [0.36, 4.61, 43.02], [2.63, 4.2, 43.04], [0.81, 1.41, 43.04], [4.09, 0.35, 41.47], [4.56, 3.15, 41.47], [3.02, 4.32, 41.15], [0.42, 1.52, 41.15], [1.95, 2.69, 40.84], [1.49, 5.49, 40.84], [2.95, 1.24, 39.24], [0.49, 4.04, 39.24], [3.42, 4.45, 39.24], [0.03, 1.65, 39.24], [1.49, 5.49, 37.64], [1.95, 2.69, 37.64], [0.42, 1.52, 37.33], [3.02, 4.32, 37.33], [4.55, 3.15, 37.02], [4.09, 0.35, 37.02], [3.09, 1.81, 35.42], [0.35, 4.61, 35.42], [2.63, 4.19, 35.42], [0.82, 1.4, 35.42], [4.08, 0.37, 33.84], [4.57, 3.16, 33.81], [3.03, 4.27, 33.51], [0.41, 1.46, 33.52], [1.96, 2.69, 33.2], [1.48, 5.48, 33.23], [2.92, 1.19, 31.62], [0.5, 3.98, 31.63], [3.41, 4.5, 31.61], [0.03, 1.56, 31.61], [1.45, 5.49, 29.92], [2.02, 2.71, 30.09], [0.33, 1.36, 29.71], [3.03, 4.19, 29.72], [4.72, 3.32, 29.67], [3.92, 0.57, 29.28]], "largest_force_eV_per_A": 0.006}, "run_times": ["structure search with the learned potential PET-MAD and D3 (106 atoms): 211 s on 16 vCPUs (AMD EPYC).", "r²SCAN+rVV10 potentials and edges of a bulk crystal in our DFT code, 2 runs (4 to 20 atoms): 4 to 10 s each on 16 vCPUs (AMD EPYC).", "HSE06 band edges of a bulk crystal in our DFT code (4 atoms): 13 s on 16 vCPUs (Intel Xeon).", "HSE06 band edges of a bulk crystal in our DFT code (20 atoms): 12 s on 60 vCPUs (AMD EPYC).", "r²SCAN+rVV10 relaxation of a slab in our DFT code, 5 runs (50 to 106 atoms): 23 to 366 s each on 16 vCPUs (AMD EPYC, Intel Xeon).", "r²SCAN+rVV10 single point of a slab in our DFT code, 5 runs (50 to 106 atoms): 17 to 148 s each on 16 vCPUs (AMD EPYC, Intel Xeon)."]}